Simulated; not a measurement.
{"series": "Core-level shifts of C in In₀.₅Ga₀.₅As, with In and Ga in alternate (001) planes (the real alloy is mostly random)", "what_changes": "its site, its partner and the charge", "about": "These values are gathered from the members' own records, and the series may have further members that aren't given here. A pair of members is compared in the methods that have both. The methods disagree on it if two put it in opposite orders, each by more than any stated margin, and it's otherwise too close to tell if one is within that margin. Signs are counted likewise. A percentage is null where the mean size is within the margin. Agreement between methods doesn't show that they're right.", "quantities": [{"quantity": "its C 1s shift, against the line of C_As(-1) in the same crystal, in eV", "methods_and_checks": ["Each is a ΔSCF shift in VASP, with a whole core hole, on r²SCAN's structure in a cell of 216 sites, and is positive for a higher binding energy. A small v is a vacancy. This method missed its lab check: r²SCAN's shifts of hosts' atoms were a mean 56% off those measured for the same bonds at surfaces, at interfaces and in films, mostly too large at charged defects and too small at neutral ones, and its shifts of guests were 89% off. That of Si–H in silicon had the wrong sign, and no metal's line was checked. With one k-point, atoms that should be alike beside a deep defect in silicon can differ in their places and shifts, and the most shifted of them is the one given. This host's narrow gap probably gives it the same error."], "members": [{"member": "C_As–C_As(+2), its first C", "note": "The C has 1 C at 1.26 Å and 1 Ga at 2.09 Å.", "r²SCAN": 1.61, "HSE06": 1.64, "PBEsol": 1.38}, {"member": "C_As–C_As(+2), its second C", "note": "The C has 1 C at 1.26 Å and 1 Ga at 2.03 Å. With the hole the lowest empty level lies only 0.17 eV in PBEsol above the highest filled one, at this k-point, and the far atoms feel only part of the charge that they do of a hole in the perfect crystal (74% in PBEsol). So some charge may have fallen towards that hole, or another final state may lie close by, and this shift is less sure.", "r²SCAN": 1.64, "HSE06": 1.72, "PBEsol": 1.35}, {"member": "C_As–H_i(0)", "note": "The C has 1 H at 1.11 Å, 1 Ga at 2.00 Å and 2 In at 2.22 to 2.23 Å.", "r²SCAN": 0.11, "HSE06": 0.06, "PBEsol": 0.03}, {"member": "C_As–Sn_In(0)", "note": "The C has 2 Ga at 2.07 Å, 1 Sn at 2.21 Å and 1 In at 2.29 Å.", "r²SCAN": 0.62, "HSE06": 0.63, "PBEsol": 0.57}, {"member": "C_As–Te_As(0)", "note": "The C has 2 Ga at 2.00 to 2.03 Å and 2 In at 2.26 Å.", "r²SCAN": 0.24, "HSE06": 0.24, "PBEsol": 0.22}], "agreement": {"margin": 0.1, "all methods": {"on_each_member's_sign": {"agree": 4, "disagree": 0, "too_close_to_tell": 1}, "on_each_pair's_order": {"agree": 9, "disagree": 0, "too_close_to_tell": 1}}, "HSE06 against r²SCAN": {"on_each_member's_sign": {"agree": 4, "disagree": 0, "too_close_to_tell": 1}, "on_each_pair's_order": {"agree": 9, "disagree": 0, "too_close_to_tell": 1}, "mean_difference": 0.014, "mean_absolute_difference_as_percent_of_the_mean_size": 4.0, "mean_absolute_difference_in_changes_between_members_as_percent_of_their_mean_size": 6.5}, "PBEsol against r²SCAN": {"on_each_member's_sign": {"agree": 4, "disagree": 0, "too_close_to_tell": 1}, "on_each_pair's_order": {"agree": 9, "disagree": 0, "too_close_to_tell": 1}, "mean_difference": -0.134, "mean_absolute_difference_as_percent_of_the_mean_size": 15.9, "mean_absolute_difference_in_changes_between_members_as_percent_of_their_mean_size": 16.3}}}]}